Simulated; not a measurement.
{"property": "how strain changes a point defect's energies", "host": "zinc-blende GaAs", "formula": "GaAs", "defect": "Cd on a site of Ga", "symbol": "Cd_Ga", "method": "Plane-wave PAW DFT, in a supercell of 256 sites with one k-point away from Γ, Gaussian smearing of 0.01 eV and no symmetry, at 0 K and without vibrations, dispersion or spin–orbit coupling. Each charge starts from its own lowest site, structure and spin, which a search of many sites, rebonded shapes and random moves had found in r²SCAN and HSE06, without strain. HSE06 relaxed the atoms to 0.005 eV/Å without strain, and to 0.01 at each strain of the series. DD-r²SCAN and r²SCAN each moved the atoms again, without strain. Each method has its own lattice and elastic constants, and its cutoff's middle is 390 eV in HSE06, 450 eV in DD-r²SCAN and 450 eV in r²SCAN. DD-r²SCAN is a dielectric-dependent global hybrid on r²SCAN, whose 8.6% of exact exchange is the inverse of r²SCAN's optical permittivity. G₀W₀ gives only the slope of the host's gap, on r²SCAN's orbitals and lattice and among 6×6×6 k-points, and warned that its gap or screening isn't converged. Each relaxed cell was searched for lower electronic states. A strained one starts from the unstrained structure and magnetic order, so another form may come lower under strain. Dipoles come from the stress less the perfect supercell's, averaged over the defect's own symmetry. Charged formation energies have Kumagai and Oba's correction, with r²SCAN's static permittivity and its slope in the strain. Their dipoles take the band edge's own slope, in place of the program's estimated offset.", "known_error": "Against measurements, and as a share of their mean size, HSE06 missed the volumes of 12 dopants in Si, Ge, GaAs and diamond by 20% on average, the pressure shifts of 16 levels in Si, Ge, GaAs and InP by 19%, and the traceless dipoles of 6 defects in Si and diamond by 26%, with every clear sign right. Most of those levels' shifts are largely the band's own. No other host was checked, and so no oxide or nitride.", "definitions": "Strain and stress are positive in tension. The conventional cell's a lies along x and its b in the plane of x and y, and tensors are listed as xx, yy, zz, yz, xz and xy. The elastic dipole is minus the formation energy's slope in the strain, with the atoms' chemical potentials fixed. The relaxation volume is that energy's slope in the pressure, where 1 Å³ is 6.24 meV/GPa. It's the crystal's change of volume at a fixed number of sites. An atom's listed neighbours are only its nearest, and may leave out bonds that are over about a tenth longer. A charged defect's values depend on where its electrons go, and have the Fermi level tied to the valence band's top unless they name the conduction band. Where a strain splits either edge, dipoles and slopes take its mean, while the series takes the highest valence state and the lowest conduction one. Under biaxial strain the crystal is a film on the named plane with a free face, and under uniaxial stress a bar along the named direction with free sides, both by linear elasticity.", "notes": [], "host_crystal": {"space_group": "F-43m", "a_b_c_Å": {"HSE06": [5.684, 5.684, 5.684], "DD-r²SCAN": [5.658, 5.658, 5.658], "r²SCAN": [5.668, 5.668, 5.668]}, "volume_per_atom_Å3": {"HSE06": 22.95, "DD-r²SCAN": 22.64, "r²SCAN": 22.76}, "bulk_modulus_GPa": {"HSE06": 72, "DD-r²SCAN": 75, "r²SCAN": 72}, "elastic_constants_in_HSE06_GPa": {"C11": 117, "C12": 50, "C44": 60}, "band_gap_eV": {"HSE06": 1.28, "DD-r²SCAN": 1.4, "r²SCAN": 0.96}, "gap_under_pressure_meV_per_GPa": {"HSE06": 117.0, "DD-r²SCAN": 113.9, "r²SCAN": 110.7, "G₀W₀": 123.9}, "dipole_to_add_per_unit_charge_for_the_conduction_band_in_HSE06_eV": [8.4, 8.4, 8.4, 0.0, 0.0, 0.0]}, "states": [{"charge": -1, "net_spin_μB": 0, "structure_in_HSE06": {"point_group_within_0.04_Å": "-43m", "in_words": "One Cd has 4 As at 2.58 Å, and lies on a site of Ga, which in the perfect crystal has 4 neighbours at a mean 2.46 Å.", "nearest_atoms_Å": ["Cd 0.00 0.00 0.00", "As -1.49 -1.49 -1.49", "As 1.49 1.49 -1.49", "As 1.49 -1.49 1.49", "As -1.49 1.49 1.49"]}, "Bader_charges_and_volumes_in_HSE06": "Cd +0.52 e and 21.9 Å³; the perfect host's As -0.82 e and 29.4 Å³; the perfect host's Ga +0.82 e and 16.5 Å³", "elastic_dipole_eV": {"HSE06": [4.3, 4.3, 4.3, 0.0, 0.0, 0.0], "DD-r²SCAN": [4.5, 4.5, 4.5, 0.0, 0.0, 0.0], "r²SCAN": [4.3, 4.3, 4.3, 0.0, 0.0, 0.0]}, "relaxation_volume_Å3": {"HSE06": 9.6, "DD-r²SCAN": 9.6, "r²SCAN": 9.4}, "relaxation_volume_with_the_Fermi_level_at_the_conduction_band_Å3": {"HSE06": -9.2, "DD-r²SCAN": -8.7, "r²SCAN": -8.3}, "slopes_of_the_formation_energy": {"meV_per_%_of_biaxial_strain": {"(0 0 1)": {"HSE06": -49, "DD-r²SCAN": -51, "r²SCAN": -49}}, "meV_per_%_of_strain_under_uniaxial_stress": {"[1 1 0]": {"HSE06": -24, "DD-r²SCAN": -25, "r²SCAN": -24}}}}], "agreement_of_the_methods": "Each of the defect's volumes and slopes has 3 methods. Of the 4 that aren't close to zero, they agree on every sign, and their range is a median 4% of the largest size.", "series_in_HSE06": {"hydrostatic_pressure": {"volume_change_%": [-1.5, 0.0, 1.5], "pressure_GPa": [1.12, 0.0, -1.04], "band_gap_eV": [1.413, 1.285, 1.158], "charge_-1": {"change_in_formation_energy_meV": [66, 0, -65], "mean_distance_from_Cd_to_its_4_nearest_As_Å": [2.571, 2.583, 2.596]}}, "biaxial_strain_on_(0 0 1)": {"strain_%": [-2.0, -1.0, 0.0, 1.0, 2.0], "stress_GPa": [-2.67, -1.29, 0.0, 1.2, 2.32], "volume_change_per_unit_strain": 1.15, "band_gap_eV": [1.392, 1.342, 1.285, 1.114, 0.947], "rise_of_the_valence_top_beyond_its_mean_slope_meV": [82, 39, 0, 72, 141], "what_spin–orbit_coupling_would_add_to_that_rise_meV": [1, 1, 0, -29, -48], "charge_-1": {"change_in_formation_energy_meV": [13, 10, 0, -123, -243], "mean_distance_from_Cd_to_its_4_nearest_As_Å": [2.564, 2.574, 2.583, 2.593, 2.603]}}, "uniaxial_stress_along_[1 1 0]": {"strain_%": [-1.0, 0.0, 1.0], "stress_GPa": [-1.25, 0.0, 1.19], "volume_change_per_unit_strain": 0.56, "band_gap_eV": [1.27, 1.285, 1.2], "rise_of_the_valence_top_beyond_its_mean_slope_meV": [59, 0, 34], "what_spin–orbit_coupling_would_add_to_that_rise_meV": [-24, 0, -7], "charge_-1": {"change_in_formation_energy_meV": [-36, 0, -59], "mean_distance_from_Cd_to_its_4_nearest_As_Å": [2.578, 2.583, 2.588]}}}, "run_times": ["HSE06 relaxation and search for lower states of the perfect supercell, in the DFT code (256 atoms): 90 s on one H200.", "HSE06 relaxation and search for lower states, in the DFT code (256 atoms): 98 s on one H100.", "HSE06 relaxations and searches for lower states under strain of the perfect supercell, in the DFT code, 3 runs (256 atoms): 169 to 311 s each on one H200.", "HSE06 relaxations and searches for lower states under strain, in the DFT code (256 atoms): 715 s on one H100.", "DD-r²SCAN relaxation and search for lower states of the perfect supercell, in the DFT code (256 atoms): 122 s on one H200.", "DD-r²SCAN relaxation and search for lower states, in the DFT code (256 atoms): 130 s on one H100.", "r²SCAN relaxation and search for lower states of the perfect supercell, in the DFT code (256 atoms): 281 s on 32 vCPUs (AMD EPYC).", "r²SCAN relaxation and search for lower states, in the DFT code (256 atoms): 475 s on 32 vCPUs (AMD EPYC 9755)."]}